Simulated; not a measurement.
{"formula": "La3CmO4Cl4", "space_group": "Pmm2", "property": "effective masses", "method": {"name": "r²SCAN without spin–orbit coupling or phonons, as the bare bands' conductivity masses, averaged over each edge's carriers at 300 K", "program": "The DFT code and BoltzTraP2 26.3.1"}, "notes": ["A carrier's mass is the harmonic mean over directions.", "The distance to the next band is the least at one k-point, among the states within 0.1 eV of the edge.", "The moments are held in their order, which a real crystal may have lost at 300 K. Another order, even of nearly the same energy, can halve or double a heavy mass.", "Values are capped at 50 mₑ. A heavier mass is only rough, and the interpolation's noise can make it far too light.", "In reality an actinide's 5f bands are much changed by spin–orbit coupling and by correlation, which are left out, so the figures for any edge that is made of them are only a rough guide.", "The remaining notes are on the crystal's structure and ground state.", "Nearly all the compounds of Cm from which the hull is built are copies of like elements' compounds, so a missing competing phase is likelier than usual.", "The gap in r²SCAN is typically 20 to 30% too narrow, by our tests.", "With spin–orbit coupling a gap in r²SCAN is usually too narrow, so it needn't be nearer the real one than the gap without.", "r²SCAN can choose the wrong magnetic order, or give one to a crystal that really has none."], "caution": "Some of these results are doubtful; see the notes after them.", "values": {"electron_mass_mₑ": 0.93, "electron_masses_by_direction_mₑ": {"along a": 0.79, "along b": 0.8, "along c": 1.4}, "electron_density_of_states_mass_mₑ": 0.92, "effective_density_of_conduction_states_at_300_K_per_cm3": 2.2e+19, "distance_to_the_next_conduction_band_of_its_spin_eV": 0.25, "hole_mass_mₑ": 20, "hole_masses_by_direction_mₑ": {"along a": 8.0, "along c": "over 50", "along b": "over 50"}, "hole_density_of_states_mass_mₑ": 19, "effective_density_of_valence_states_at_300_K_per_cm3": 2.1e+21, "distance_to_the_next_valence_band_of_its_spin_eV": 0.0}, "structure": {"cell": {"a": 4.088, "b": 8.171, "c": 6.918}, "sites": [["La", "1a", 0, 0, 0], ["La", "2h", 0.5, 0.2515, 0.3527], ["Cm", "1b", 0, 0.5, 0.0075], ["O", "1c", 0.5, 0, 0.1769], ["O", "1d", 0.5, 0.5, 0.1736], ["O", "2g", 0, 0.2544, 0.1756], ["Cl", "1a", 0, 0, 0.5449], ["Cl", "1b", 0, 0.5, 0.5514], ["Cl", "2h", 0.5, 0.2529, 0.8104]], "relaxed_in": "r²SCAN", "starting_structure": "a guess, made by putting other elements into another crystal's structure, with its cell estimated from like compounds, by learned potentials and a fit to DFT's volumes"}, "ground_state": {"method": "r²SCAN", "program": "dft", "energy_above_hull_meV_per_atom": 4, "magnetic_order": "antiferromagnetic"}, "notes_on_the_results": {"notes": ["Holes: 8.00 mₑ along a, 78 along c and 92 along b, with a harmonic mean of 20.2. Their density-of-states mass, with all bands and valleys, is 19.0 mₑ. At the edge's own wavevector, the next band of its spin lies 0.08 eV lower. Among the states within 0.1 eV of the edge, that vertical distance falls to zero.", "The magnetic cell is twice as large as the crystal's primitive cell. That folds the bands, so the next band can be the same one, brought from another wavevector."], "on_the_method": {"known_error": "We have no test on magnets or on bands as narrow as its holes', whose masses depend strongly on the functional, and whose real carriers often hop as small polarons."}}, "run_times": {"this_property": ["r²SCAN single point with band energies, 6 runs (24 atoms, 96 k-points, spin-polarised): from 80 s (bands at 1 k-point) to 8.7 min (bands at 320 k-points) on 16 vCPUs (Intel Xeon), summing to 29 min.", "BoltzTraP2, band interpolation and Boltzmann transport (24 atoms, 26 bands, 231 irreducible k-points): 7 s on 4 vCPUs (Intel Xeon).", "Together these used 7.8 vCPU-hours."]}}